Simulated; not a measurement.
{"formula": "YPt3Ga4", "space_group": "P4/mmm", "property": "electric field gradients and quadrupole couplings", "method": {"name": "r²SCAN", "program": "dft", "known_error": "In our tests on 74 crystals, 83 quadrupole couplings of various elements lay typically 10% from the measured ones, and within 25% four times in five, though small ones can be far off."}, "notes": ["Spin–orbit coupling is left out, which can move the gradients at and beside Pt. In our tests it moved some heavy elements' by next to nothing, and Bi's in Bi₂Se₃ by over half."], "caution": "Some of these results are doubtful; see the notes after them.", "values": {"sites": null}, "structure": {"cell": {"a": 4.066, "c": 8.796}, "sites": [["Y", "1a", 0, 0, 0], ["Pt", "1b", 0, 0, 0.5], ["Pt", "2h", 0.5, 0.5, 0.1509], ["Ga", "4i", 0, 0.5, 0.3233]], "relaxed_in": "r²SCAN", "starting_structure": "a guess, made by putting other elements into a known structure and scaling its cell"}, "ground_state": {"method": "r²SCAN", "program": "dft", "energy_above_hull_meV_per_atom": 42, "magnetic_order": "none"}, "notes_on_the_results": {"notes": ["The gradients are for atoms at rest. Vzz is the tensor's principal value of largest size, in 10²¹ V/m², and η its asymmetry. A site's number counts its element's sites in the structure's order. None is given as a value, since a gradient at Pt didn't settle.", "The gradient at Pt1 didn't settle, since its Vzz of about +0.84 changes by 0.34 on a coarser mesh of k-points.", "At Pt2, Vzz = −21.1 along c (towards a neighbouring Pt) and η = 0.", "By Löwdin's projections, Pt2's d orbitals hold 9.02 electrons, and dxy + dx²−y² − (dxz + dyz)/2 − dz² is +0.02, with z along the axis of Vzz. These counts move charge from anions to cations, so they compare only between sites with like neighbours, and to about 0.03 electron. A positive imbalance makes Vzz more positive, but uneven p orbitals, which aren't counted, often outweigh it.", "Vzz at other sites: Y +9.65, Ga −1.04.", "At another element's site that isn't called unsure, a coarser mesh of k-points may change the gradient by up to a quarter, or by 0.04 × 10²¹ V/m² where it is small."]}, "run_times": {"this_property": ["r²SCAN single point with electric field gradients (8 atoms, 2,700 k-points, 800 eV cutoff): 28 s on 16 vCPUs (AMD EPYC).", "r²SCAN single point with electric field gradients (8 atoms, 1,210 k-points, 800 eV cutoff): 63 s on 4 vCPUs (AMD EPYC).", "r²SCAN single point (8 atoms, 576 k-points): 23 s on 4 vCPUs (AMD EPYC).", "Together these used 13 vCPU-minutes."]}}